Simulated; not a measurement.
{"what": "One Ar atom of 15 eV hits a rearranged form of amorphous SiO₂ with F, along the normal, as an ion from a plasma would", "aimed_at": "point 1 of an evenly scattered sequence", "series": "Other records change one of the energy, the projectile, the angle, the aim and the surface.", "method": "Born–Oppenheimer dynamics on r²SCAN forces from plane-wave PAW DFT in VASP, at a cutoff of 400 eV, with the PAW files O_GW_new, Si_GW, H_GW, F_GW_new and Ar_GW, the Γ point, Gaussian smearing of 0.08 eV and no dipole correction. Our script moved the atoms by velocity Verlet, with a varying time step. The slab was relaxed in r²SCAN, to forces of 0.12 eV/Å, and starts at rest, with no thermal or zero-point motion. The Ar arrives as a neutral atom with 15 eV far from the surface, and stands for an ion that has been neutralised on its way in. The atoms at the slab's back are on weak springs, with friction and a mass of at least 16 daltons, so that they take up the shock as a deep solid would. Atoms over 6.8 Å to the side of the first contact have a weaker friction, which takes up what would have spread sideways, unless the projectile has touched them or they're off their sites. Spin-polarised states are tried as atoms come loose. They're also tried every 70 steps while a bond is broken. If a trial's state is lower, and the atom or group that gains the moment is loose, that gets the difference back as motion, having been pulled back by too high a state. Otherwise the difference is lost. Whatever comes clear of the slab is taken out of the cell, and its energy is corrected for the rest of its way by calculating it and the slab apart. The run ends 60 fs after the last atom had 1 eV or was on its way out, or at a limit of time or steps. It goes on for up to 510 fs after the hardest collision while a halogen, or a projectile heavier than He, is driven in and most of the energy is potential, since it may then rebound. If a bond has changed, an atom other than H is over 2 Å from its place, or the slab has gained or lost an atom, it's then relaxed with its back held, which is a sudden quench.", "surface": "The slab was cut from a glass that the learned potential PET-MAD-S 1.6 quenched from the melt, and that r²SCAN+rVV10 relaxed to zero stress. Its lower part is held, and the cut bonds there are capped with H or OH. That potential chose which silanols to condense, and annealed the top, and r²SCAN+rVV10 then chose among several forms. F took the place of every silanol's OH, and one Si bears two. This is one patch of 1.5 nm² of one glass, whose sites differ from each other and from other patches'. It has strained small rings, and hollows about 5 Å deep. Its highest filled level lies at its back. All that, and any count in its name, describes the surface as it was first made. A further search with nothing added, on learned potentials and then in DFT, found a rearranged form, which is the start here. Its energy against the first, in eV a cell, is -1.61 in r²SCAN+rVV10, -1.81 in RPBE and -1.60 in rev-vdW-DF2. Back bonds broken: 3 Si–O. New ones: 3 Si–O. A real surface needn't have this form. For this impact it was repeated sideways, to 2 times the area. The cell is Si₅₈O₁₀₈F₁₂H₁₂, over 290 Å², and 10.7 Å thick. Here only 38 atoms count as its back, and the rest are free.", "known_errors": "This is one trajectory, and no yield or mean. The first collision changes smoothly with the aim and the energy, but what leaves and what damage stays can change wholly with a shift of a few tenths of an Å, as a real surface's vibrations would bring. The surface is undamaged, where one under a plasma is soon disordered. The electrons stay in their ground state, so an ion's neutralisation energy and any heating of the electrons are left out. Along the part of its path that lies no more than 1 Å outside the slab, Lindhard and Scharff's formula puts the projectile's loss to them at 0.9 eV (6% of its energy), which is only a rough guide for so slow an atom, and ignores the slab's gap, which should lessen it. The usual cells' sizes and frictions were tested with the learned potential NEP89 and a ZBL repulsion, on 780 impacts of Ar at 25 to 75 eV on 13 surfaces, against cells of about 800 to 1,500 atoms, which for the amorphous ones were wider but no deeper. The projectile's fate was the same in 97%, and the energy that it kept differed by a mean 0.4% of the impact's. Where either cell lost an atom off its top, both lost as many in about 70%. The counts of broken bonds differed by 28% of their mean. This sort of impact hasn't been checked against measurements.", "doubts": ["Some of these results are doubtful; see the notes after them."], "depths": "Depths count down from the host's top, which is the highest atom of its own elements in the slab at rest, outside any loose molecule, and are negative above that. Bonds are judged by distance.", "first_atoms_near_the_line_of_flight_in_r²SCAN": [{"atom": "F", "depth_Å": 1.39, "off_the_line_by_Å": 0.56, "bonded_to": "1 Si", "its_shortest_bond_Å": 1.57, "Bader_charge_e": -0.83}, {"atom": "Si", "depth_Å": 2.26, "off_the_line_by_Å": 0.92, "bonded_to": "3 O and 1 F", "its_shortest_bond_Å": 1.57, "Bader_charge_e": 3.24}, {"atom": "O", "depth_Å": 3.13, "off_the_line_by_Å": 1.32, "bonded_to": "2 Si", "its_shortest_bond_Å": 1.61, "Bader_charge_e": -1.6}, {"atom": "O", "depth_Å": 3.16, "off_the_line_by_Å": 1.89, "bonded_to": "2 Si", "its_shortest_bond_Å": 1.62, "Bader_charge_e": -1.62}], "outcome_in_r²SCAN": "The Ar is reflected, and keeps 0.39 eV (2.6% of its energy). Nothing else leaves within 695 fs. Once relaxed, atoms of the slab that have moved by over 1 Å: 1 F (it began 1.4 Å beneath the host's top). The furthest move is 4.02 Å. Bonds between its remaining atoms that are broken: none. New ones: none.", "the_trajectory_in_r²SCAN": {"fs": 695, "steps": 249, "the_projectile's_greatest_depth_Å": 1.11, "its_closest_approaches_Å": {"F": 1.75, "O": 2.33, "Si": 2.09}, "what_came_clear": [{"what": "Ar", "through": "the top", "clear_after_fs": 635, "kinetic_energy_far_away_eV": 0.39, "degrees_from_the_normal": 36, "turned_by_degrees": 144, "cost_of_the_rest_of_its_way_when_taken_out_eV": 0.01}], "greatest_kinetic_energy_of_one_of_the_slab's_atoms_eV": {"O": {"in_the_trajectory": 3.38, "from_a_head-on_collision_of_two_free_atoms": 12.25}, "Si": {"in_the_trajectory": 0.93, "from_a_head-on_collision_of_two_free_atoms": 14.54}, "F": {"in_the_trajectory": 8.81, "from_a_head-on_collision_of_two_free_atoms": 13.11}}, "where_the_energy_is_at_the_end_eV": {"the_motion_of_all_that_left": 0.39, "the_motion_of_all_that_stayed": 2.08, "potential_energy": 2.37, "taken_up_by_friction": 11.04, "lost_by_the_total's_error": -0.89}, "some_steps": {"columns": ["fs", "the projectile's depth, Å", "its kinetic energy, eV", "its nearest atom, Å", "the slab's kinetic energy, eV", "the potential energy, eV"], "rows": [[1.3, -1.83, 15.02, "F 3.27", 0.0, -0.02], [8.9, -1.18, 14.89, "F 2.63", 0.0, 0.12], [16.7, -0.54, 13.15, "F 2.03", 0.1, 1.75], [23.8, -0.03, 7.21, "F 1.75", 2.41, 5.43], [27.8, 0.17, 4.19, "F 1.83", 5.96, 4.85], [47.5, 0.72, 1.44, "Si 2.10", 5.8, 7.75], [72.4, 1.03, 1.23, "O 2.51", 4.6, 9.14], [98.1, 1.11, 1.22, "O 2.75", 6.4, 7.24], [218.1, 0.27, 0.46, "F 3.23", 4.21, 8.25], [344.1, -0.95, 0.43, "F 3.29", 5.07, 4.8], [470.1, -2.21, 0.38, "F 3.19", 3.04, 4.53], [596.1, -3.6, 0.4, "F 3.48", 2.54, 3.08], [638.1, null, null, null, 2.3, 2.79], [680.1, null, null, null, 2.22, 2.39]]}}, "the_hardest_collision": {"about": "The step with the greatest force on the projectile, before anything had left. Its potential energy counts from the slab at rest and the projectile far away, and is a single point in each method on r²SCAN's structures.", "fs": 23.8, "depth_Å": -0.03, "nearest_atom": "F", "distance_Å": 1.75, "r²SCAN_force_eV_per_Å": 17.7, "the_projectile's_kinetic_energy_eV": 7.21, "potential_energy_eV": {"r²SCAN": 5.43, "r²SCAN+rVV10": 5.32, "PBEsol": 5.09, "RPBE": 5.74}, "the_methods'_spread": "0.65 eV, which is 4% of the impact's energy"}, "afterwards": {"about": "The slab was relaxed in r²SCAN to forces of 0.06 eV/Å, which can leave a few tenths of an eV of strain. The lasting energy is that of this slab, and of each atom or group that was taken out, relaxed and at rest, over the untouched slab's and the free projectile's. The other methods' are single points on r²SCAN's structures.", "lasting_energy_eV (negative is downhill)": {"r²SCAN": 0.96, "r²SCAN+rVV10": 0.97, "PBEsol": 0.86, "RPBE": 0.88}, "methods_on_its_sign": "they agree", "starting_places_with_no_like_atom_within_1_Å": "1 F", "the_furthest_moves_of_over_1_Å": ["F from 0.36 -0.43 -1.39 to 1.08 2.38 -4.18"]}, "starting_structure": {"about": "36 atoms at and beneath the first contact, relaxed in r²SCAN. All places are in Cartesian Å, with x and y from the aim, and z from the host's top. The line of flight crosses x = y = 0 at z = 2.78.", "cell": [[11.864, 12.041, 0.0], [-12.232, 12.041, 0.0], [0.0, 0.0, 24.7]], "r²SCAN_gap_on_these_k-points_eV": 6.52, "atoms": ["F 4.53 1.48 0.84", "F 0.33 4.23 0.21", "O 2.47 2.71 0.00", "F -3.18 -2.47 0.00", "F 0.85 -3.90 -0.19", "Si 3.93 2.18 -0.43", "Si 1.18 3.33 -0.76", "O -1.56 -4.11 -1.17", "O 0.21 2.14 -1.27", "Si -2.95 -3.28 -1.33", "F 0.36 -0.43 -1.39", "Si 0.03 -4.22 -1.49", "O 3.81 1.10 -1.64", "O 1.75 4.20 -1.99", "Si 0.29 0.87 -2.26", "O -2.91 -2.21 -2.56", "O 0.44 -3.18 -2.65", "O -1.08 0.76 -3.13", "Si 3.25 0.81 -3.13", "O 1.63 0.96 -3.16", "O -3.22 2.38 -3.39", "O 3.68 -0.69 -3.55", "O 3.67 -3.30 -3.79", "O -2.25 -4.27 -3.90", "Si -2.48 -2.68 -4.05", "Si -1.85 1.82 -4.07", "O 3.90 1.86 -4.19", "Si 0.32 -2.80 -4.21", "O -0.73 2.95 -4.32", "O -1.07 -1.99 -4.44", "Si 3.19 -1.93 -4.48", "O 1.57 -1.85 -4.59", "Si -0.68 4.52 -4.67", "O 0.31 -4.16 -5.13", "O -2.38 1.22 -5.46", "O -0.77 0.17 -7.22"]}, "notes_on_the_results": {"doubts": ["The total energy rose by up to 0.89 eV (6% of the impact's energy)."]}, "run_times": ["r²SCAN relaxation in VASP, 2 runs (190 atoms): 3,731 to 4,796 s each on 32 vCPUs (AMD EPYC, Intel Xeon).", "single points of a free atom or molecule in VASP, in several spin states (r²SCAN) (1 atoms): 32 s on 16 vCPUs (AMD EPYC).", "a leg of a r²SCAN trajectory in VASP, 6 runs (191 atoms): 1,829 to 7,454 s each on 32 vCPUs (AMD EPYC, Intel Xeon).", "single points in VASP (r²SCAN, r²SCAN+rVV10, PBEsol, RPBE), 3 runs (190 to 191 atoms): 616 to 1,447 s each on 32 vCPUs (AMD EPYC, Intel Xeon).", "single points of a free atom or molecule in VASP, in several spin states (r²SCAN, r²SCAN+rVV10, PBEsol, RPBE) (1 atoms): 54 s on 16 vCPUs (AMD EPYC).", "r²SCAN relaxation in VASP, after an impact (190 atoms): 6,800 s on 32 vCPUs (Intel Xeon).", "r²SCAN single point in VASP, with Bader's charges by critic2 (190 atoms): 680 s on 32 vCPUs (AMD EPYC)."]}